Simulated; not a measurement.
{"series": "Competing phases: perovskite SrTiO₃ with 6 Ca for Sr and 6 M for Ti in 8 formula units, with its cations in a quasi-random order, stress-free", "what_changes": "M", "about": "These values are gathered from the members' own records, and the series may have further members that aren't given here. A pair of members is compared in the methods that have both. The methods disagree on it if two put it in opposite orders, each by more than any stated margin, and it's otherwise too close to tell if one is within that margin. Signs are counted likewise. A percentage is null where the mean size is within the margin. Agreement between methods doesn't show that they're right.", "quantities": [{"quantity": "its energy over the compounds into which it could split, in meV per formula unit", "methods_and_checks": ["DFT in VASP at 0 K, in small ordered cells, from structures that the learned potential PET-MAD proposed. Each functional has its own relaxations, but for HSE06, which is on the r²SCAN+rVV10 structures. For such cells it has no check against measurements. A doped cell is one arrangement in one shape of cell, either of which can decide the sign of a change."], "members": [{"member": "Hf", "note": "As the cell repeats, its remaining Sr and Ti atoms form endless rows of sites under 4 Å apart. ", "r²SCAN+rVV10": 103.5, "PBEsol": 94.7, "LDA": 105.7, "HSE06": 97.1}, {"member": "Zr", "note": "As the cell repeats, its remaining Sr and Ti atoms form endless rows of sites under 4 Å apart. ", "r²SCAN+rVV10": 110.1, "PBEsol": 97.6, "LDA": 109.9, "HSE06": 99.9}], "agreement": {"margin": 1.5, "all methods": {"on_each_member's_sign": {"agree": 2, "disagree": 0}, "on_each_pair's_order": {"agree": 1, "disagree": 0}}, "PBEsol against r²SCAN+rVV10": {"on_each_member's_sign": {"agree": 2, "disagree": 0}, "on_each_pair's_order": {"agree": 1, "disagree": 0}, "mean_difference": -10.6, "mean_absolute_difference_as_percent_of_the_mean_size": 10.0, "mean_absolute_difference_in_changes_between_members_as_percent_of_their_mean_size": 56.1}, "LDA against r²SCAN+rVV10": {"on_each_member's_sign": {"agree": 2, "disagree": 0}, "on_each_pair's_order": {"agree": 1, "disagree": 0}, "mean_difference": 1.0, "mean_absolute_difference_as_percent_of_the_mean_size": 1.1, "mean_absolute_difference_in_changes_between_members_as_percent_of_their_mean_size": 36.4}, "HSE06 against r²SCAN+rVV10": {"on_each_member's_sign": {"agree": 2, "disagree": 0}, "on_each_pair's_order": {"agree": 1, "disagree": 0}, "mean_difference": -8.3, "mean_absolute_difference_as_percent_of_the_mean_size": 7.8, "mean_absolute_difference_in_changes_between_members_as_percent_of_their_mean_size": 57.6}}}]}